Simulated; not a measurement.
{"property": "nucleation of a metal on a surface: a small cluster, flat against heaped", "metal": "Sn", "atoms": 5, "substrate": "monolayer WS₂", "series": ["Sn clusters on monolayer WS₂, by the number of atoms", "Clusters of 5 atoms on monolayer WS₂, by the metal", "Clusters of 5 Sn atoms, by the substrate"], "slab": "It's one free-standing layer. Its cell has 48 atoms.", "method": "Plane-wave PAW DFT, with a dipole correction, a 2×2 k-mesh and 0.03 eV of Gaussian smearing, from which the energies are extrapolated to none. r²SCAN+rVV10 (cutoff 450 eV) chose the structures. PBEsol (420 eV) and rev-vdW-DF2 (420 eV) relaxed those again wherever they give a value, with no wider search. Each of these has its own lattice constant. In the DFT code each final energy had a search for lower electronic states with collinear spins, which doesn't try every magnetic order. There is no spin–orbit, zero-point or thermal term, and no vibrations were calculated. The free atom is in each method's lowest state, which needn't be the real atom's.", "search": "The learned potentials PET-MAD-S v1.6.0 and PET-OMat-S v1.0.0 (with D3) and a third one relaxed 470 random, grown and altered starts, and any that split or came within 4.3 Å of its periodic image was dropped. r²SCAN+rVV10 at 450 eV on a 1×1 k-mesh shifted off Γ began to relax 19 of their low structures, and went on with 8, of which 4 had the full settings. A potential also chose some of the relaxations' steps, but every structure here ends on DFT's own forces (at most 0.06 eV/Å, or 0.08 in the other relaxed methods).", "definitions": "A cluster is heaped if an atom sits on top of others, or stands over 1.2 Å above one and clearly further from the slab, so an upright one counts. Any other is called flat, and can be tilted, puckered or even three-dimensional. Either may be a saddle. One under which a bond of the slab has parted counts apart, as reacted. Reactions, alloying and defects weren't searched for. But for their difference, the energies are of the lower of flat and heaped, and a positive binding is a gain.", "known_errors": "This method missed our own marks against measurements. In r²SCAN+rVV10, dimers' binding on metals had a median error of 47% (0.09 eV; always guessing the measured median gives 34%), too strong in 6 of 14, with the right sign in 10 of 11 changes over 0.1 eV. Lone atoms' binding, nearly all on metals, had a median error of 26% (0.53 eV; always guessing the measured median gives 15%), too strong in 21 of 26, with the right sign in 48 of 62 changes over 0.1 eV. Whether the flat cluster of six is the lower gave the observed wetting in 50 of 59 pairs, and wrongly said 'wets' in 9 and 'does not wet' in 0, while guessing that metals alone are wetted gets 50. No nitride, silica or passivated face was among these. A search of twice the effort from another seed, on 25 random pairs of this sort, ended over 0.1 eV lower for 8 of 129 structures and as much higher for 1 (by at most 1.2 eV, or 11% of that one's binding against free atoms). It found 6 forms that the first hadn't, and missed 3. With a denser mesh (and a metal one layer thicker) or a wider sheet, the binding per atom of 12 clusters of four against free atoms moved by at most 0.09 eV (2%). Heaped less flat moved by at most 0.11 eV (10% of its mean size), but for one case whose new search missed the lowest heap, by 2.0 eV.", "doubts": ["Some of these results are doubtful; see the notes after them."], "energies_eV": {"heaped less flat, for the whole cluster (positive if flat is lower)": {"r²SCAN+rVV10": -0.88, "PBEsol": -0.93, "rev-vdW-DF2": -0.77}, "binding per atom, against lone adatoms": {"r²SCAN+rVV10": 1.62, "PBEsol": 1.78, "rev-vdW-DF2": 1.6}, "binding of the last atom, against a lone adatom": {"r²SCAN+rVV10": 2.18, "PBEsol": 2.46, "rev-vdW-DF2": 2.09}, "binding per atom, against free atoms": {"r²SCAN+rVV10": 2.63, "PBEsol": 2.8, "rev-vdW-DF2": 2.63}, "binding against two clusters, of 3 and 2 atoms": {"r²SCAN+rVV10": 2.91, "PBEsol": 2.92, "rev-vdW-DF2": 2.64}}, "agreement_on_the_sign": {"heaped less flat, for the whole cluster (positive if flat is lower)": "all 3 methods agree", "binding per atom, against lone adatoms": "all 3 methods agree"}, "structures_in_r²SCAN+rVV10": {"surface_cell_ang": [[12.68, 0.0], [6.34, 10.98]], "flat": {"shape": "planar", "raised_atoms": 0, "distances_between_neighbours_ang": [2.84, 2.87, 2.97, 3.0, 3.02, 3.05, 3.06], "each_atom's_nearest_in_the_slab_ang": ["S 2.93", "S 2.94", "S 3.36", "S 2.79", "S 2.83"], "heights_over_the_clean_slab's_highest_atom_but_H_ang": [2.91, 2.91, 3.29, 2.76, 2.81], "largest_move_of_a_slab_atom_but_H_ang": 0.05, "bader_charge_e": 0.52, "atoms'_Hirshfeld_moments_muB": [0.0, 0.0, 0.0, 0.0, 0.0], "moment_of_the_cell_muB": 0.0, "highest_filled_and_lowest_empty_level_on_the_mesh_from_the_vacuum_eV": [-4.46, -4.16], "binding_within_the_cluster_lifted_off_and_frozen_eV": 11.19, "binding_of_that_frozen_cluster_to_the_slab_eV": 1.09, "distance_to_its_periodic_image_ang": 7.0, "atoms_from_its_middle_ang": ["Sn -0.54 2.14 -0.02", "Sn 2.41 1.82 -0.03", "Sn 0.84 -0.52 0.36", "Sn -2.16 -0.45 -0.18", "Sn -0.56 -2.98 -0.13"], "nearest_slab_atoms_ang": ["S -1.95 -0.56 -2.96", "S -0.36 -3.28 -2.93", "S -0.36 2.19 -2.95", "S 2.79 2.17 -2.92", "S 1.23 -0.57 -2.98"]}, "heaped": {"shape": "three-dimensional", "raised_atoms": 2, "distances_between_neighbours_ang": [2.81, 2.82, 2.82, 2.82, 2.82, 2.82, 3.54, 3.75], "each_atom's_nearest_in_the_slab_ang": ["S 4.28", "S 4.65", "S 3.08", "S 3.44", "S 6.39"], "heights_over_the_clean_slab's_highest_atom_but_H_ang": [3.95, 4.3, 2.93, 3.07, 6.3], "largest_move_of_a_slab_atom_but_H_ang": 0.01, "bader_charge_e": 0.19, "atoms'_Hirshfeld_moments_muB": [0.0, 0.0, 0.0, 0.0, 0.0], "moment_of_the_cell_muB": 0.0, "highest_filled_and_lowest_empty_level_on_the_mesh_from_the_vacuum_eV": [-5.22, -3.71], "binding_within_the_cluster_lifted_off_and_frozen_eV": 12.38, "binding_of_that_frozen_cluster_to_the_slab_eV": 0.78, "distance_to_its_periodic_image_ang": 9.2, "atoms_from_its_middle_ang": ["Sn -0.79 1.58 -0.16", "Sn 0.79 -1.57 0.19", "Sn -1.59 -0.92 -1.18", "Sn 1.76 0.76 -1.04", "Sn -0.17 0.16 2.19"], "nearest_slab_atoms_ang": ["S -0.74 -0.62 -4.12", "S 2.42 -0.62 -4.12", "S 0.84 2.13 -4.12"]}}, "lone_adatom": {"binding_against_the_free_atom_eV": {"r²SCAN+rVV10": 1.01, "PBEsol": 1.02, "rev-vdW-DF2": 1.03}, "in_r²SCAN+rVV10": {"each_atom's_nearest_in_the_slab_ang": ["S 2.57"], "heights_over_the_clean_slab's_highest_atom_but_H_ang": [2.55], "largest_move_of_a_slab_atom_but_H_ang": 0.02, "bader_charge_e": 0.27, "atoms'_Hirshfeld_moments_muB": [1.4], "moment_of_the_cell_muB": 2.0, "highest_filled_and_lowest_empty_level_on_the_mesh_from_the_vacuum_eV": [-4.58, -3.66]}}, "free_atom's_unpaired_electrons": {"r²SCAN+rVV10": 2.0, "PBEsol": 2.0, "rev-vdW-DF2": 2.0, "HSE06+D3(BJ)": 2.0}, "clean_slab_in_r²SCAN+rVV10": {"band_edges_from_the_vacuum_on_a_3x3_mesh_through_Gamma_eV": [-5.95, -3.98]}, "other_runs": "Those of the lone adatom, the clean slab and the other references are in this pair's record of two atoms, and each smaller cluster's in its own.", "notes_on_the_results": {"doubts": ["The program questioned the state or energy of the free atom in PBEsol (fractionally_occupied_shell) and the free atom in rev-vdW-DF2 (fractionally_occupied_shell)."]}, "run_times": ["relaxations with a learned potential, and not DFT, 5 runs (53 atoms): 1 to 18 s each on one shared H100.", "search for a cluster's structures on the learned potential PET-MAD-S v1.6.0 (53 atoms): 227 s on 8 vCPUs (AMD EPYC).", "search for a cluster's structures on the learned potential PET-OMat-S v1.0.0 (53 atoms): 327 s on 8 vCPUs (AMD EPYC).", "r²SCAN+rVV10 points of a first look at a cluster, in the DFT code, 7 runs (53 atoms): 89 to 185 s each on 8 vCPUs (AMD EPYC, AMD EPYC 9755, Intel Xeon).", "r²SCAN+rVV10 points of a first look at a cluster (first steps chosen on PET-MAD-S v1.6.0, corrected to them), in the DFT code, 7 runs (53 atoms): 66 to 317 s each on 8 vCPUs (AMD EPYC, AMD EPYC 9755, Intel Xeon).", "r²SCAN+rVV10 points of a first look at a cluster (first steps chosen on PET-OMat-S v1.0.0, corrected to them), in the DFT code, 5 runs (53 atoms): 94 to 497 s each on 8 vCPUs (AMD EPYC 9755, Intel Xeon).", "r²SCAN+rVV10 points that relax a cluster, in the DFT code, 2 runs (53 atoms): 41 to 103 s each on 8 vCPUs (AMD EPYC, Intel Xeon).", "r²SCAN+rVV10 points that relax a cluster (first steps chosen on PET-OMat-S v1.0.0, corrected to them), in the DFT code, 2 runs (53 atoms): 172 to 212 s each on 8 vCPUs (Intel Xeon).", "r²SCAN+rVV10 points that relax a cluster (first steps chosen on PET-MAD-S v1.6.0, corrected to them), in the DFT code, 3 runs (53 atoms): 46 to 121 s each on 8 vCPUs (AMD EPYC, AMD EPYC 9755, Intel Xeon).", "r²SCAN+rVV10 points that relax a cluster, with the search for lower states (first steps chosen on PET-MAD-S v1.6.0, corrected to them), in the DFT code, 2 runs (53 atoms): 706 to 852 s each on 16 vCPUs (Intel Xeon, Intel Xeon 6975P-C).", "r²SCAN+rVV10 points that relax a cluster, with the search for lower states, in the DFT code, 2 runs (53 atoms): 371 to 913 s each on 16 vCPUs (Intel Xeon).", "PBEsol points that relax a cluster, with the search for lower states, in the DFT code, 2 runs (53 atoms): 50 to 257 s each on 16 vCPUs (AMD EPYC, Intel Xeon).", "rev-vdW-DF2 points that relax a cluster, with the search for lower states, in the DFT code, 2 runs (53 atoms): 62 to 250 s each on 16 vCPUs (AMD EPYC, AMD EPYC 9755).", "r²SCAN+rVV10 single points of a cluster lifted off its slab, with the search for lower states, in the DFT code, 2 runs (5 atoms): 53 to 311 s each on 8 vCPUs (AMD EPYC, Intel Xeon)."]}